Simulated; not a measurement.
{"formula": "TiMnC", "space_group": "P-62m", "property": "Bader charges", "method": {"name": "r²SCAN, with Bader's analysis of the density", "program": "our DFT code", "known_error": "In our tests on over 100 crystals, our DFT code's and VASP's mean charges of an element differed by 0.01 e in the median, and by about 0.3 e at most, in perchlorates, where our DFT code's match a calculation with all the electrons."}, "notes": ["Sites are numbered by element in the order of the structure's list, and are given only where an element's atoms differ by 0.05 e or more.", "A Bader charge is not an oxidation state: in a salt it's usually smaller, and in an alloy it also counts how the atoms share the space.", "Our own script averages the atoms' charges, and gives any maximum of the density on a bond between two like atoms of a non-metal or metalloid to those atoms.", "Electrons between the atoms, as in an electride, count as an atom's unless the density has a maximum there."], "caution": "The crystal's structure or ground state is in some doubt; see the notes after the results.", "values": {"mean_charges_e": {"Ti": 1.5, "Mn": 0.14, "C": -1.64}, "charges_of_unlike_sites_e": {"C1": -1.47, "C2": -1.72}, "mean_basin_volumes_Å3": {"Ti": 8.1, "Mn": 10.2, "C": 10.4}}, "structure": {"cell": {"a": 5.829, "c": 2.926}, "sites": [["Ti", "3f", 0.4077, 0, 0], ["Mn", "3g", 0.7526, 0, 0.5], ["C", "1a", 0, 0, 0], ["C", "2d", "1/3", "2/3", 0.5]], "relaxed_in": "r²SCAN", "starting_structure": "a guess, made by putting other elements into a known structure and scaling its cell"}, "ground_state": {"method": "r²SCAN", "program": "our DFT code", "energy_above_hull_meV_per_atom": 229, "magnetic_order": "none"}, "notes_on_the_results": {"notes": ["The remaining notes are on the crystal's structure and ground state.", "The crystal's relaxation moved far from the starting structure."]}, "run_times": {"this_property": ["Our DFT code, r²SCAN single point with Bader charges (9 atoms, 1,377 k-points): 30 s on 4 vCPUs (AMD EPYC)."]}}